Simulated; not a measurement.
{"formula": "SrV2O2F8", "space_group": "C2/m", "property": "phonon spectrum", "method": {"name": "harmonic phonons by finite displacements in r²SCAN+rVV10", "program": "Our DFT code for the forces and phonopy 4.13 for the interpolation, with our own scripts for the force constants and sums", "known_error": "In our tests of r²SCAN, 11 of 136 crystals with a measured structure had an imaginary mode, and in 7 crystals whose lowest mode was at 20i to 73i cm⁻¹, VASP's lay within 9 cm⁻¹ of it."}, "notes": ["The force constants are from frozen waves at 6 distinct wavevectors, on a superlattice that is at least 10 Å across.", "The LO–TO splitting is from Born charges and ε∞ found by perturbation theory in our DFT code with r²SCAN.", "The optical frequencies at Γ are without the shift of the longitudinal modes.", "The zone's boundary is listed only where a wave doubles the cell.", "The dispersion's lines are in the reciprocal axes of the conventional cell, and run from Γ up to the wave that doubles the primitive cell. A point with * is interpolated, which is least sure for the lowest branches, and can make a real mode imaginary. At ζ = 0 the longitudinal modes have their shift for that direction.", "A negative frequency is an imaginary one.", "Wavevectors q are in the reciprocal axes of the conventional cell.", "The remaining notes are on the crystal's structure and ground state.", "In our tests on thirteen oxides of pentavalent V, the gap in r²SCAN was from 13% narrower than the measured one to 30% wider, and more often wider."], "caution": "Some of these results are doubtful; see the notes after them.", "values": {"has_imaginary_modes": true, "most_imaginary_frequency_cm-1": -48, "most_imaginary_at": "Γ", "highest_frequency_cm-1": 1138, "optical_frequencies_at_gamma_cm-1": [-48, 47, 88, 94, 118, 123, 126, 141, 141, 168, 173, 195, 210, 215, 243, 245, 268, 283, 289, 325, 334, 334, 337, 344, 347, 348, 468, 476, 601, 614, 618, 626, 652, 658, 1104, 1116], "highest_longitudinal_frequency_at_gamma_cm-1": 1138, "frequencies_at_zone_boundary_cm-1": {"q = (0, 0, 1/2)": [-40, 25, 43, 54, 60, 82, 102, 103, 122, 123, 152, 158, 161, 185, 185, 195, 225, 240, 248, 260, 286, 298, 330, 334, 336, 340, 341, 353, 356, 469, 477, 606, 612, 632, 633, 653, 662, 1116, 1136], "q = (1/2, 1/2, 1/2)": [37, 42, 65, 76, 81, 86, 112, 112, 123, 135, 142, 145, 158, 178, 199, 208, 209, 243, 247, 272, 279, 296, 328, 329, 332, 336, 347, 351, 352, 482, 487, 594, 601, 631, 640, 651, 712, 1112, 1117], "q = (1/2, 1/2, 0)": [38, 46, 73, 78, 82, 89, 112, 115, 120, 136, 137, 152, 159, 163, 199, 212, 217, 243, 243, 260, 280, 296, 329, 332, 334, 342, 344, 347, 355, 484, 485, 589, 609, 615, 642, 676, 723, 1098, 1120], "q = (1, 0, 1/2)": [49, 69, 73, 86, 96, 101, 107, 109, 127, 128, 130, 149, 168, 179, 181, 194, 226, 249, 251, 256, 284, 296, 319, 330, 331, 335, 347, 351, 352, 492, 527, 602, 625, 629, 645, 654, 662, 1111, 1112], "q = (1, 0, 0)": [53, 65, 70, 83, 100, 107, 109, 109, 110, 124, 143, 157, 160, 164, 192, 208, 215, 236, 243, 281, 288, 290, 320, 329, 331, 338, 338, 347, 359, 498, 524, 603, 619, 626, 653, 657, 659, 1100, 1117]}, "dispersion_cm-1": {"(ζ, 0, 0)": {"ζ = 0": [-48, 0, 0, 0, 47, 88, 94, 121, 126, 141, 141, 149, 172, 173, 195, 215, 215, 245, 257, 268, 283, 289, 325, 334, 336, 337, 344, 347, 348, 470, 476, 614, 618, 626, 636, 658, 723, 1104, 1116], "ζ = 1/2*": [37, 57, 64, 80, 87, 91, 92, 114, 125, 128, 141, 144, 164, 171, 192, 211, 216, 244, 245, 261, 285, 293, 325, 332, 334, 342, 345, 348, 354, 483, 493, 598, 617, 631, 643, 667, 694, 1098, 1121], "ζ = 1": [53, 65, 70, 83, 100, 107, 109, 109, 110, 124, 143, 157, 160, 164, 192, 208, 215, 236, 243, 281, 288, 290, 320, 329, 331, 338, 338, 347, 359, 498, 524, 603, 619, 626, 653, 657, 659, 1100, 1117]}, "(0, ζ, 0)": {"ζ = 0": [-48, 0, 0, 0, 47, 88, 94, 118, 123, 139, 141, 141, 168, 195, 206, 210, 215, 243, 245, 268, 286, 289, 325, 334, 334, 338, 344, 347, 348, 468, 476, 601, 614, 618, 652, 658, 749, 1103, 1116], "ζ = 1/2*": [31, 43, 53, 71, 77, 92, 102, 122, 126, 132, 139, 150, 159, 165, 202, 212, 213, 238, 247, 272, 288, 288, 328, 328, 334, 336, 343, 346, 354, 485, 492, 599, 611, 618, 655, 658, 719, 1102, 1117], "ζ = 1": [53, 65, 70, 83, 100, 107, 109, 109, 110, 124, 143, 157, 160, 164, 192, 208, 215, 236, 243, 281, 288, 290, 320, 329, 331, 338, 338, 347, 359, 498, 524, 603, 619, 626, 653, 657, 659, 1100, 1117]}, "(0, 0, ζ)": {"ζ = 0": [-48, 0, 0, 0, 47, 88, 94, 118, 126, 139, 141, 141, 168, 173, 195, 211, 215, 245, 253, 268, 283, 312, 325, 334, 337, 339, 344, 347, 348, 470, 476, 614, 618, 626, 626, 656, 658, 1116, 1136], "ζ = 1/4*": [-45, 24, 28, 43, 48, 90, 90, 119, 120, 128, 146, 150, 171, 173, 191, 202, 222, 242, 252, 262, 284, 303, 330, 334, 336, 339, 341, 351, 352, 469, 476, 610, 615, 629, 630, 654, 662, 1116, 1136], "ζ = 1/2": [-40, 25, 43, 54, 60, 82, 102, 103, 122, 123, 152, 158, 161, 185, 185, 195, 225, 240, 248, 260, 286, 298, 330, 334, 336, 340, 341, 353, 356, 469, 477, 606, 612, 632, 633, 653, 662, 1116, 1136]}}, "density_of_states": {"bin_width_cm-1": 100, "percent_of_modes": [16, 22, 17, 18, 4, 2, 13, 1, 0, 0, 0, 5], "percent_imaginary": 0.6}, "mean_frequency_cm-1": null, "zero_point_energy_meV_per_atom": null, "vibrational_entropy_J_per_K_mol_atoms": null, "isochoric_heat_capacity_J_per_K_mol_atoms": null}, "structure": {"cell": {"a": 7.466, "b": 7.638, "c": 7.207, "beta": 116.1}, "sites": [["Sr", "2a", 0, 0, 0], ["V", "4i", 0.3461, 0, 0.7369], ["O", "4i", 0.3223, 0, 0.5116], ["F", "4i", 0.0954, 0, 0.7103], ["F", "4i", 0.3801, 0, 0.0963], ["F", "8j", 0.1433, 0.2683, 0.2048]], "relaxed_in": "r²SCAN+rVV10", "starting_structure": "a guess, made by putting other elements into another crystal's structure, and relaxing or resizing it with learned potentials"}, "ground_state": {"method": "r²SCAN+rVV10", "program": "our DFT code", "energy_above_hull_meV_per_atom": 0, "magnetic_order": "none"}, "notes_on_the_results": {"notes": ["There are imaginary modes at 2 of the 6 wavevectors that were calculated. The lowest calculated mode is 48i cm⁻¹ at Γ. It has 93% of its kinetic energy on F. F moves furthest. So the crystal would distort at 0 K, unless zero-point motion prevents it. Heat can make such a structure stable, which harmonic phonons can't show.", "The sums over the modes don't count as values, since they need every mode to be real. With every imaginary mode, which is 0.6% of all, taken as a real one of the same size, the sums over the zone give a mean frequency of 329 cm⁻¹, a zero-point energy of 61.3 meV per atom, and at 298 K an entropy of 24.6 and a heat capacity of 19.7 J/(K·mol of atoms). The lowest gap in the spectrum runs from 227 to 236 cm⁻¹."]}, "run_times": {"this_property": ["Our DFT code, r²SCAN+rVV10 single point, 27 runs (13 atoms, 72 k-points): 13 to 21 s each on 4 vCPUs (AMD EPYC), summing to 8.1 min.", "Our DFT code, r²SCAN+rVV10 single point, 81 runs (26 atoms, 36 k-points): 8 to 17 s each on 16 vCPUs, summing to 16 min.", "Our DFT code, r²SCAN DFPT permittivity and Born charges with their ground state (13 atoms, 54 k-points, further k-points of its own for the field's response): 16 s on 16 vCPUs (AMD EPYC).", "phonopy, phonon spectrum and thermal properties from given force constants (13 atoms): 3 s on 4 vCPUs (AMD EPYC).", "phonopy, phonon density of states from given force constants (13 atoms): 3 s on 4 vCPUs (AMD EPYC).", "phonopy, phonon dispersion from given force constants (13 atoms): 2 s on 4 vCPUs (AMD EPYC).", "Together these used 4.8 vCPU-hours."]}}